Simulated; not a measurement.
{"material": "R-3 ZnGeO₃(0001) on R-3c Ga₂O₃(0001)", "family": "junctions of semiconductors and insulators", "design": {"substrate": "Ga2O3 R-3c", "film": "ZnGeO3", "fit": 1}, "method": "One abrupt interface between two stoichiometric slabs in vacuum, at 0 K, with the film strained to the substrate. Indices are on the axes of each space group's standard setting. Each crystal was relaxed beforehand in r²SCAN+rVV10 in VASP. The learned potential PET-MAD ranked its faces and endings, and with D3 chose the arrangement, and but for magnetic metals and some other magnets set the film's thinning and inner displacements and each slab's far face, which DFT holds as they are. r²SCAN+rVV10 in our DFT code (PAW, 480 eV, dipole correction) relaxed up to 6 Å on each side of the interface, and the same atoms of each slab alone, for up to three pairs of endings. The values are those of the pair with the highest work of separation less the cost of its two cuts, which is the potential's less what the bare slabs gain in DFT. Band edges are those of the unstrained bulk crystals in HSE06, plus any spin–orbit shift from r²SCAN in VASP, lined up by the atoms' potentials in each slab's middle, and followed to the interface along any field there.", "check_against_measurements": {"summary": "The valence offsets were compared with published measurements on 103 pairs, whatever face was measured, and the conduction offsets on 40, many of them derived from measured gaps. They were 0.91 and 0.93 eV off (root mean square). Half of the valence offsets were within 0.38 eV, but 19 missed by over 1 eV, and the worst by 3.9 eV. Sorted afterwards, those with a face that is said to be made neutral by a partly filled plane, or with a warning of a field, did no better than predicting no change, and those with a gap of over 6 eV were about 1.2 eV off. The work and the dipole are unchecked. About a fifth of the library was added after this comparison: most of its magnets, ordered alloys and semimetals, every crystal of over 24 atoms, and those with Pr, Nd or a noble gas.", "properties": {"valence offset": {"bar": "missed, with a mean error in a change of 0.92 eV, against a bar of 0.35 and 1.76 for predicting no change", "least_change_taken_as_resolved": "0.95 eV"}, "conduction offset": {"bar": "missed, with a mean error in a change of 0.70 eV, against a bar of 0.35 and 1.42 for predicting no change", "least_change_taken_as_resolved": "0.95 eV"}}}, "known_limit": "Our DFT code often warns that a k-mesh, which is shifted off Γ, lacks the crystal's symmetry. For 107 bulk crystals with that warning, the HSE06 gaps were within 0.1 eV of VASP's. Its effect on the slabs is untested.", "warnings": ["Nothing tests how far the two crystals would react in time, or whether this interface could be grown. Other faces, endings or oxygen contents can give very different values."], "substrate": {"formula": "Ga2O3", "space_group": "R-3c", "lattice_lengths_A": [4.985, 4.985, 13.421], "face": "(0001)", "cells_in_the_ending": 1, "outer_planes_before_relaxing": "Ga, O₃ at 0.8 Å, Ga at 1.6 Å, Ga at 2.2 Å", "on_the_relaxed_bare_face": "each element's outermost atom lies at a depth of 0.0 Å for Ga and 0.1 Å for O", "hse06_gap_eV": 4.63, "r2scan_rvv10_gap_without_spin_orbit_coupling_eV": 3.53, "spin_orbit_coupling_included": true, "bare_ionisation_energy_eV": 7.95, "bare_electron_affinity_eV": 3.31}, "film": {"formula": "ZnGeO3", "space_group": "R-3", "lattice_lengths_A": [4.965, 4.965, 13.788], "face": "(0001)", "cells_in_the_ending": 1, "outer_planes_before_relaxing": "Zn, O₃ at 0.8 Å, Ge₂ at 1.8 Å, O₃ at 2.9 Å", "on_the_relaxed_bare_face": "each element's outermost atom lies at a depth of 0.0 Å for Zn, 0.3 Å for O and 1.2 Å for Ge", "note": "The lattice lengths are the unstrained crystal's, and the bare levels the strained film's.", "hse06_gap_eV": 4.46, "r2scan_rvv10_gap_without_spin_orbit_coupling_eV": 3.2, "spin_orbit_coupling_included": true, "bare_ionisation_energy_eV": 7.75, "bare_electron_affinity_eV": 3.29}, "fit": "1 cell of ZnGeO₃(0001) on 1 of Ga₂O₃(0001), with [2-1-10] along [1-210], in 21.5 Å² and 80 atoms; the film is strained by +0.4% and +0.4% in the plane and −0.2% along its normal", "values": {"valence_offset_eV": -0.37, "conduction_offset_eV": -0.54, "work_of_separation_J_per_m2": 2.04, "shortest_distance_across_A": 2.14, "interface_dipole_eV": -0.57, "alignment": "staggered (type II), with the lower conduction edge in ZnGeO₃ and the higher valence edge in Ga₂O₃"}, "standard_errors": {}, "definitions": {"valence_offset_eV": "The film's valence edge less the substrate's.", "conduction_offset_eV": "The film's conduction edge less the substrate's.", "work_of_separation_J_per_m2": "The energy to part the interface into two relaxed slabs, with the film still strained.", "shortest_distance_across_A": "The shortest distance between an atom of the substrate and one of the film.", "interface_dipole_eV": "How far joining raises the film's levels against the substrate's, from where a common vacuum level puts them."}, "search": ["the learned potential PET-MAD, with D3's dispersion, relaxed 32 placings, and has a work of separation of 1.97 J/m² for this one", "Ga₂O₃ ends, before relaxing and in one cell of its face, in Ga, O₃ at 0.8 Å, Ga at 1.6 Å, Ga at 2.2 Å", "ZnGeO₃ ends, before relaxing and in one cell of its face, in Zn, O₃ at 0.8 Å, Ge₂ at 1.8 Å, O₃ at 2.9 Å"], "other_endings": [], "bonding": "shortest distance across 2.14 Å (Zn–O, the film's atom first); contacts within 1.17 times their covalent radii and 0.7 Å of both atoms' shortest: Zn–O 13.9 per nm² at 2.14 Å", "structure": {"cell_A": [[4.985, 0.0, 0.0], [-2.493, 4.318, 0.0], [0.0, 0.0, 48.0]], "symbols": "Ga O O O Ga Ga O O O Ga Ga O O O Ga Ga O O O Ga Ga O O O Ga Ga O O O Ga Ga O O O Ga Ga O O O Ga Zn O O O Ge Ge O O O Zn Zn O O O Ge Ge O O O Zn Zn O O O Ge Ge O O O Zn Zn O O O Ge Ge O O O Zn", "substrate_atoms": 40, "positions_from_the_learned_potential_A": [[-0.0, 2.88, 6.85], [1.77, 2.94, 6.99], [1.55, 0.06, 6.99], [4.15, 1.32, 6.99], [2.49, 1.44, 7.88], [4.98, 0.0, 8.23], [3.26, 2.78, 9.23], [0.95, 1.43, 9.23], [3.27, 0.11, 9.23], [-0.0, 2.88, 10.08], [2.49, 1.44, 10.65], [-0.76, 1.57, 11.48], [1.51, 2.88, 11.48], [-0.76, 4.19, 11.48], [2.49, 4.32, 12.3], [-0.0, 2.88, 12.89], [0.76, 1.31, 13.71], [0.98, 4.32, 13.71], [3.25, 3.01, 13.71], [2.49, 1.44, 14.54], [2.49, 4.32, 15.13], [1.74, 0.13, 15.95], [4.01, 1.44, 15.95], [1.74, 2.75, 15.95], [-0.0, 2.88, 16.78], [2.49, 1.44, 17.36], [0.76, 4.19, 18.18], [-1.51, 2.88, 18.18], [0.76, 1.57, 18.18], [0.0, 0.0, 19.0], [-0.0, 2.88, 19.6], [1.74, 3.0, 20.41], [1.52, 0.01, 20.42], [4.22, 1.31, 20.42], [2.49, 1.44, 21.28], [0.0, 0.0, 21.81], [3.25, 2.78, 22.65], [0.96, 1.43, 22.65], [3.27, 0.11, 22.65], [0.0, 2.88, 23.32], [2.5, 1.44, 41.15], [0.64, 1.41, 40.88], [-1.58, 3.07, 40.88], [0.96, 4.16, 40.88], [0.0, 2.88, 39.93], [0.0, 0.0, 39.77], [-0.66, 1.49, 38.78], [-0.87, 4.15, 38.77], [1.54, 3.0, 38.78], [2.5, 1.44, 37.96], [0.0, 2.88, 37.06], [3.15, 2.81, 36.28], [3.36, 0.19, 36.28], [0.98, 1.32, 36.28], [0.0, 0.0, 35.37], [2.49, 1.44, 35.08], [1.84, 2.94, 34.17], [4.12, 1.25, 34.17], [1.52, 0.12, 34.17], [0.0, 2.88, 33.4], [0.0, 0.0, 32.46], [0.65, 4.25, 31.69], [0.87, 1.63, 31.69], [-1.52, 2.76, 31.69], [2.49, 1.44, 30.78], [0.0, 2.88, 30.49], [1.84, 0.07, 29.58], [1.63, 2.69, 29.58], [4.01, 1.56, 29.58], [0.0, 0.0, 28.82], [2.5, 1.44, 27.88], [0.65, 1.37, 27.11], [-1.63, 3.07, 27.11], [0.98, 4.2, 27.11], [0.0, 2.88, 26.23], [0.0, 0.0, 25.89], [-0.64, 1.53, 25.0], [-0.85, 4.12, 25.01], [1.5, 3.0, 25.0], [2.49, 1.44, 24.14]], "relaxed_positions_A": [[-0.0, 2.88, 6.85], [1.77, 2.94, 6.99], [1.55, 0.06, 6.99], [4.15, 1.32, 6.99], [2.49, 1.44, 7.88], [4.98, 0.0, 8.23], [3.26, 2.78, 9.23], [0.95, 1.43, 9.23], [3.27, 0.11, 9.23], [-0.0, 2.88, 10.08], [2.49, 1.44, 10.65], [-0.76, 1.57, 11.48], [1.51, 2.88, 11.48], [-0.76, 4.19, 11.48], [2.49, 4.32, 12.3], [0.0, 2.88, 12.89], [0.76, 1.31, 13.71], [0.98, 4.32, 13.71], [3.25, 3.01, 13.71], [2.49, 1.44, 14.54], [2.49, 4.32, 15.13], [1.74, 0.13, 15.95], [4.01, 1.44, 15.95], [1.74, 2.75, 15.95], [0.0, 2.88, 16.78], [2.49, 1.44, 17.36], [0.76, 4.19, 18.18], [-1.51, 2.88, 18.18], [0.76, 1.57, 18.18], [0.0, 0.0, 19.0], [0.0, 2.88, 19.6], [1.74, 3.0, 20.42], [1.52, 0.01, 20.42], [4.22, 1.31, 20.42], [2.49, 1.44, 21.28], [0.0, 0.0, 21.8], [3.25, 2.78, 22.65], [0.96, 1.43, 22.65], [3.27, 0.11, 22.65], [0.0, 2.88, 23.31], [2.5, 1.44, 41.15], [0.64, 1.42, 40.88], [-1.58, 3.07, 40.88], [0.96, 4.16, 40.88], [0.0, 2.88, 39.92], [0.0, 0.0, 39.77], [-0.66, 1.49, 38.77], [-0.87, 4.15, 38.77], [1.54, 3.0, 38.78], [2.5, 1.44, 37.96], [0.0, 2.88, 37.05], [3.15, 2.82, 36.28], [3.36, 0.19, 36.28], [0.98, 1.32, 36.28], [0.0, 0.0, 35.37], [2.49, 1.44, 35.08], [1.84, 2.95, 34.17], [4.12, 1.25, 34.17], [1.52, 0.12, 34.17], [0.0, 2.88, 33.4], [0.0, 0.0, 32.46], [0.65, 4.25, 31.69], [0.87, 1.63, 31.69], [-1.52, 2.76, 31.69], [2.49, 1.44, 30.78], [0.0, 2.88, 30.49], [1.84, 0.07, 29.58], [1.63, 2.69, 29.58], [4.01, 1.56, 29.58], [0.0, 0.0, 28.81], [2.49, 1.44, 27.87], [0.65, 1.37, 27.11], [-1.63, 3.07, 27.11], [0.99, 4.2, 27.11], [0.0, 2.88, 26.23], [0.0, 0.0, 25.89], [-0.64, 1.53, 25.0], [-0.85, 4.11, 25.0], [1.5, 3.0, 25.0], [2.49, 1.44, 24.14]], "largest_force_eV_per_A": 0.076}, "run_times": ["structure search with the learned potential PET-MAD and D3 (80 atoms): 306 s on 16 vCPUs (AMD EPYC).", "r²SCAN+rVV10 potentials and edges of a bulk crystal in our DFT code, 2 runs (10 atoms): 5 s each on 16 vCPUs (AMD EPYC).", "HSE06 band edges of a bulk crystal in our DFT code, 2 runs (10 atoms): 7 to 26 s each on 16 vCPUs (AMD EPYC, Intel Xeon).", "r²SCAN+rVV10 relaxation of a slab in our DFT code, 3 runs (40 to 80 atoms): 31 to 215 s each on 16 vCPUs (AMD EPYC, Intel Xeon).", "r²SCAN+rVV10 single point of a slab in our DFT code, 3 runs (40 to 80 atoms): 27 to 65 s each on 16 vCPUs (AMD EPYC, Intel Xeon)."]}